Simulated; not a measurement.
{"formula": "CsBeBr3", "space_group": "C2/m", "property": "orbital make-up of the electronic states", "method": {"name": "r²SCAN+rVV10, with Löwdin's projections of the states", "program": "our DFT code", "known_error": "In our tests on 61 crystals, our DFT code and VASP agreed within 0.05 eV on a centre and 1 point on a share nine times in ten, but another choice of orbitals often changes a share by 10 to 60% of itself, and typically moves a centre by 0.1 eV, or by 0.3 for an early metal's d and 0.7 for a metal's p."}, "notes": ["Our DFT code projects the states on free atoms' orbitals, made orthogonal by Löwdin's method, and our own script averages over energy, so counts and shares are approximate.", "A shell's centre is the mean energy of the middle 80% of its filled states, over all its element's atoms, and its marks are the means around their 10% and 90% points. Its count includes its share of the bonds, so a formally empty shell has one too.", "Energies are from the valence-band top, and states are counted down to −17 eV. A shell may have gaps between its marks, so its centre is a mean and needn't be a level. Weight in a distant band can pull a mark far out, and the centre too.", "The shares of the highest filled and the lowest empty state are means over any states that are degenerate with them. Those within 0.3 eV can differ, since a flatter band nearby can outweigh that state.", "The empty d shell of Cs isn't projected on, so the other atoms' shares take in part of that weight.", "These states are calculated without spin–orbit coupling, which would split Br 4p and Cs 5p.", "The remaining notes are on the crystal's structure and ground state.", "The gap of a halide in r²SCAN+rVV10 is typically 25 to 35% too narrow, by our tests."], "caution": "Some of these results are doubtful; see the notes after them.", "values": {"filled_shells": {"Cs 5p": {"electrons_per_atom": 6.0, "centre_eV": -6.38, "lower_mark_eV": -6.5, "upper_mark_eV": -6.2}, "Br 4p": {"electrons_per_atom": 5.4, "centre_eV": -1.22, "lower_mark_eV": -3.2, "upper_mark_eV": -0.2}}, "shares_within_0.3_eV_of_the_valence_band_top_percent": {"Br 4p": 99, "the rest": 1}, "shares_within_0.3_eV_of_the_conduction_band_bottom_percent": {"Br 4p": 4, "the rest": 96}, "shares_of_the_highest_filled_state_percent": {"Br 4p": 99, "the rest": 1}, "shares_of_the_lowest_empty_state_percent": {"Br 4p": 1, "the rest": 99}}, "structure": {"cell": {"a": 11.577, "b": 9.503, "c": 5.777, "beta": 90.73}, "sites": [["Cs", "4i", 0.1735, 0, 0.7247], ["Be", "4g", 0, 0.3457, 0], ["Br", "4i", 0.3961, 0, 0.2051], ["Br", "8j", 0.1076, 0.2205, 0.2238]], "relaxed_in": "r²SCAN+rVV10", "starting_structure": "a guess, made by putting other elements into another crystal's structure, and relaxing or resizing it with learned potentials"}, "ground_state": {"method": "r²SCAN+rVV10", "program": "our DFT code", "energy_above_hull_meV_per_atom": 0, "magnetic_order": "none"}, "notes_on_the_results": {"notes": ["The highest energy at which Cs 5p holds most of the states is −6.24 eV, and the next band begins 2.20 eV above that.", "The rest of the states lies in shells that aren't named, such as most elements' outer s, or in no orbital, as between the atoms. At the conduction-band bottom it is so large that the named shells are a poor description. Most metals' empty p shells aren't projected on, so their neighbours' counts and shares take in part of that weight."]}, "run_times": {"this_property": ["Our DFT code, r²SCAN+rVV10 single point with density of states (10 atoms, 80 k-points, 640-point k-mesh for the density of states): 20 s on 16 vCPUs (AMD EPYC)."]}}